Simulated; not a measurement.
{"formula": "Ba2RuOF6", "space_group": "Cc", "property": "surface energy and band edges", "of": {"face": "(1 1 -1)", "terminations": ["half a plane of O, with half a plane of F at 0.12 Å and F at 0.91 Å beneath it as cut", "half a plane of F, with half a plane of O at 0.12 Å and BaF2 at 0.66 Å beneath it as cut"]}, "method": {"name": "r²SCAN on a slab", "program": "dft"}, "notes": ["The cut isn't flat, but goes round some atoms.", "The cut breaks 14.6 Ba–F (2.61 to 2.97 Å), 1.8 Ru–O (1.82 Å), 0.9 Ba–O (3.14 Å) and 0.9 Ru–F (1.98 Å) bonds per nm², for the two new faces together.", "The slab's two sides differ, so its energy and stress are their means, and any pair of numbers is in the order of the terminations.", "The slab is bare and stoichiometric. A learned potential (PET-OMat) chose its cut."], "caution": "Some of these results are doubtful; see the notes after them.", "values": {"mean_surface_energy_J_per_m2": null, "ionisation_energy_eV": null, "electron_affinity_eV": null}, "structure": {"cell": {"a": 11.495, "b": 9.312, "c": 7.135, "beta": 125.66}, "sites": [["Ba", "4a", 0, 0.1204, 0], ["Ba", "4a", 0.2012, 0.3312, 0.6565], ["Ru", "4a", 0.3725, 0.0027, 0.5367], ["O", "4a", 0.3669, 0.0388, 0.7821], ["F", "4a", -0.0027, 0.1537, 0.3674], ["F", "4a", 0.0634, 0.4072, 0.1817], ["F", "4a", 0.1783, 0.09, 0.8711], ["F", "4a", 0.2769, 0.1924, 0.3923], ["F", "4a", 0.3175, 0.4612, 0.0513], ["F", "4a", 0.4708, 0.1799, 0.1883]], "relaxed_in": "r²SCAN", "starting_structure": "a guess, made by putting other elements into another crystal's structure, and relaxing or resizing it with learned potentials", "slab": {"atoms": 120, "thickness_A": 17.0, "surface_cell": {"a": 7.4, "b": 15.21, "gamma": 102.9}}}, "ground_state": {"method": "r²SCAN", "program": "dft", "energy_above_hull_meV_per_atom": 6, "magnetic_order": "none"}, "notes_on_the_results": {"notes": ["As cut, the slab seems to have an electric field inside, from a polar cut or from charge that passes between its sides, and it wasn't relaxed. Another termination of this face needn't have one. Such a field tilts a slab's levels, and makes its energy depend on its thickness. So its figures are unreliable, and none is given as a value.", "The remaining notes are on the crystal's structure and ground state.", "In r²SCAN, a gap as narrow as this crystal's is often half the real one, or less."], "on_the_method": {"known_error": "None applies, since it gives no value."}}, "run_times": {"this_property": ["The learned potential PET-OMat, first guess at the structure, which DFT may not use (20 atoms): 11 s on 4 vCPUs (AMD EPYC).", "The learned potential PET-OMat, screening and relaxations of candidate slabs, 5 runs (at most 128 atoms): from 2.9 min (1 face) to 9.6 min (12 faces) on 16 vCPUs (AMD EPYC), summing to 24 min.", "r²SCAN relaxation in a fixed cell, 2 runs (12 k-points, cell with vacuum, 8 steps): 74 s (60 atoms) and 2.8 min (100 atoms) on 16 vCPUs (AMD EPYC).", "r²SCAN single point, 22 runs: from 16 s (20 atoms, 96 k-points) to 9.3 min (120 atoms, 32 k-points, cell with vacuum) on 16 vCPUs (AMD EPYC), summing to 49 min.", "r²SCAN single point with band energies (100 atoms, 12 k-points, bands at 17 k-points, cell with vacuum): 2.5 min on 16 vCPUs (AMD EPYC).", "r²SCAN single point with band energies, 2 runs (20 atoms, bands at 1 k-point): 13 s (45 k-points) and 16 s (60 k-points) on 4 vCPUs (AMD EPYC).", "HSE06 single point with band energies (20 atoms, 45 k-points, bands at 4 k-points): 60 s on 16 vCPUs (AMD EPYC).", "HSE06 single point (20 atoms, 45 k-points): 3.5 min on 16 vCPUs (AMD EPYC).", "HSE06 single point with band energies, 27 runs (20 atoms, 45 k-points): from 73 s (bands at 10 k-points) to 3.0 min (bands at 14 k-points) on 16 vCPUs (AMD EPYC), summing to 47 min.", "HSE06 single point (60 atoms, 6 k-points, cell with vacuum): 3.7 min on 16 vCPUs (AMD EPYC).", "Together these used 36 vCPU-hours.", "These runs were for 6 cuts of its faces together."]}}